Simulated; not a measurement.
{"material": "Cmce Bi₂TeO₆(110) on P-3m1 Nd₂O₂S(0001)", "family": "junctions of semiconductors and insulators", "design": {"substrate": "Nd2O2S", "film": "Bi2TeO6", "fit": 1}, "method": "One abrupt interface between two stoichiometric slabs in vacuum, at 0 K, with the film strained to the substrate. Indices are on the axes of each space group's standard setting. Each crystal was relaxed beforehand in r²SCAN+rVV10 in VASP. The learned potential PET-MAD ranked its faces and endings, and with D3 chose the arrangement, and but for magnetic metals and some other magnets set the film's thinning and inner displacements and each slab's far face, which DFT holds as they are. r²SCAN+rVV10 in our DFT code (PAW, 480 eV, dipole correction) relaxed up to 6 Å on each side of the interface, and the same atoms of each slab alone, for up to three pairs of endings. The values are those of the pair with the highest work of separation less the cost of its two cuts, which is the potential's less what the bare slabs gain in DFT. Band edges are those of the unstrained bulk crystals in HSE06, plus any spin–orbit shift from r²SCAN in VASP, lined up by the atoms' potentials in each slab's middle, and followed to the interface along any field there.", "check_against_measurements": {"summary": "The valence offsets were compared with published measurements on 103 pairs, whatever face was measured, and the conduction offsets on 40, many of them derived from measured gaps. They were 0.91 and 0.93 eV off (root mean square). Half of the valence offsets were within 0.38 eV, but 19 missed by over 1 eV, and the worst by 3.9 eV. Sorted afterwards, those with a face that is said to be made neutral by a partly filled plane, or with a warning of a field, did no better than predicting no change, and those with a gap of over 6 eV were about 1.2 eV off. The work and the dipole are unchecked. About a fifth of the library was added after this comparison: most of its magnets, ordered alloys and semimetals, every crystal of over 24 atoms, and those with Pr, Nd or a noble gas.", "properties": {"valence offset": {"bar": "missed, with a mean error in a change of 0.92 eV, against a bar of 0.35 and 1.76 for predicting no change", "least_change_taken_as_resolved": "0.95 eV"}, "conduction offset": {"bar": "missed, with a mean error in a change of 0.70 eV, against a bar of 0.35 and 1.42 for predicting no change", "least_change_taken_as_resolved": "0.95 eV"}}}, "known_limit": "Our DFT code often warns that a k-mesh, which is shifted off Γ, lacks the crystal's symmetry. For 107 bulk crystals with that warning, the HSE06 gaps were within 0.1 eV of VASP's. Its effect on the slabs is untested.", "warnings": ["The 4f electrons of Nd are held in the core, as for a trivalent atom, by pslibrary's PAW files with an added f projector that was set by agreement with VASP.", "In real Nd₂O₂S, 4f levels can lie inside this gap, which may then be narrower by half an eV or more, and neither code has them.", "Nothing tests how far the two crystals would react in time, or whether this interface could be grown. Other faces, endings or oxygen contents can give very different values."], "caution": "Some of these results are doubtful; see the notes after them.", "substrate": {"formula": "Nd2O2S", "space_group": "P-3m1", "lattice_lengths_A": [3.958, 3.958, 6.808], "face": "(0001)", "cells_in_the_ending": 1, "outer_planes_before_relaxing": "O, Nd at 0.6 Å, S at 2.5 Å", "on_the_relaxed_bare_face": "each element's outermost atom lies at a depth of 0.0 Å for O, 0.6 Å for Nd and 2.5 Å for S", "hse06_gap_eV": 3.89, "r2scan_rvv10_gap_without_spin_orbit_coupling_eV": 3.18, "spin_orbit_coupling_included": true, "bare_ionisation_energy_eV": 5.62, "bare_electron_affinity_eV": 1.73}, "film": {"formula": "Bi2TeO6", "space_group": "Cmce", "lattice_lengths_A": [5.362, 16.491, 5.373], "face": "(110)", "cells_in_the_ending": 1, "outer_planes_before_relaxing": "O, Bi at 0.5 Å, O at 0.8 Å, TeO₂ at 1.4 Å (the cut goes through a plane of BiO₂, and leaves it partly filled, with O)", "on_the_relaxed_bare_face": "each element's outermost atom lies at a depth of 0.0 Å for O, 0.8 Å for Bi and 1.6 Å for Te", "note": "The lattice lengths are the unstrained crystal's, and the bare levels the strained film's.", "hse06_gap_eV": 2.97, "r2scan_rvv10_gap_without_spin_orbit_coupling_eV": 2.15, "spin_orbit_coupling_included": true, "bare_ionisation_energy_eV": 7.35, "bare_electron_affinity_eV": 4.38}, "fit": "2 cells of Bi₂TeO₆(110) on 7 of Nd₂O₂S(0001), with [1-1-2] along [5-4-10], in 94.9 Å² and 249 atoms; the film is strained by +4.6% and −2.6% in the plane and −1.2% along its normal", "values": {"valence_offset_eV": -1.14, "conduction_offset_eV": -2.07, "work_of_separation_J_per_m2": 1.26, "shortest_distance_across_A": 1.96, "interface_dipole_eV": 0.58, "alignment": "staggered (type II), with the lower conduction edge in Bi₂TeO₆ and the higher valence edge in Nd₂O₂S"}, "standard_errors": {"work_of_separation_J_per_m2": 0.01, "valence_offset_eV": 0.12, "conduction_offset_eV": 0.12, "interface_dipole_eV": 0.18, "shortest_distance_across_A": 0.04}, "definitions": {"valence_offset_eV": "The film's valence edge less the substrate's.", "conduction_offset_eV": "The film's conduction edge less the substrate's.", "work_of_separation_J_per_m2": "The energy to part the interface into two relaxed slabs, with the film still strained.", "shortest_distance_across_A": "The shortest distance between an atom of the substrate and one of the film.", "interface_dipole_eV": "How far joining raises the film's levels against the substrate's, from where a common vacuum level puts them.", "standard_errors": "Rough allowances for tied endings, a field in a slab, charge in r²SCAN's bands or a semimetal's gap on the k-mesh. They aren't statistical, and leave out the method's own error."}, "search": ["the learned potential PET-MAD, with D3's dispersion, relaxed 96 placings of 3 pairs of endings, and has a work of separation of 1.28 J/m² for this one", "Nd₂O₂S ends, before relaxing and in one cell of its face, in O, Nd at 0.6 Å, S at 2.5 Å", "Bi₂TeO₆ ends, before relaxing and in one cell of its face, in O, Bi at 0.5 Å, O at 0.8 Å, TeO₂ at 1.4 Å (the cut goes through a plane of BiO₂, and leaves it partly filled, with O)", "the potential has no spin, and was given La in place of Nd"], "other_endings": ["in the same DFT with Bi₂TeO₆ ending in BiO, O at 0.6 Å, TeO₂ at 1.1 Å, O at 1.7 Å (the cut goes through a plane of BiO₂, and leaves it partly filled, with BiO), which ranks 0.02 J/m² behind: valence offset −0.90 eV, conduction offset −1.82 eV, dipole +0.93 eV and work of separation 1.24 J/m², with a bare ionisation energy of 7.45 eV for Bi₂TeO₆ and Te–O nearest across (its joined cell's furthest atom, of O, moved 2.59 Å; less sure, for a field in a slab, a rearranged joined cell, a rearranged bare slab, the start of a reaction or of mixing and a slab that may have changed form)", "in the same DFT with Bi₂TeO₆ ending in Bi, O at 0.5 Å, O at 1.1 Å, TeO₂ at 1.7 Å (the cut goes through a plane of BiO₂, and leaves it partly filled, with O), which ranks 0.86 J/m² behind: valence offset −1.02 eV, conduction offset −1.94 eV, dipole +0.22 eV and work of separation 0.56 J/m², with a bare ionisation energy of 6.86 eV for Bi₂TeO₆ and Bi–O nearest across (its joined cell's furthest atom, of O, moved 1.18 Å; less sure, for a field in a slab, a rearranged bare slab and a slab that may have changed form)", "another pair of endings ties with the first, in this ranking or in the potential's alone, so its values could have come first"], "bonding": "shortest distance across 1.96 Å (Te–O, the film's atom first); contacts within 1.17 times their covalent radii and 0.7 Å of both atoms' shortest: Te–O 1.1 per nm² at 1.96 Å, Bi–O 3.2 per nm² at 2.18–2.30 Å, O–Nd 12.6 per nm² at 2.43–3.01 Å", "structure": {"cell_A": [[-1.979, 10.282, 0.0], [-7.915, -6.855, 0.0], [0.0, 0.0, 53.76]], "symbols": "O Nd S Nd O O Nd S Nd O O Nd S Nd O O Nd S Nd O O Nd S Nd O O Nd S Nd O O Nd S Nd O O Nd S Nd O O Nd S Nd O O Nd S Nd O O Nd S Nd O O Nd S Nd O O Nd S Nd O O Nd S Nd O O Nd S Nd O O Nd S Nd O O Nd S Nd O O Nd S Nd O O Nd S Nd O O Nd S Nd O O Nd S Nd O O Bi O O Te O O Bi O O Bi O O Te O O Bi O O Bi O O Te O O Bi O O Bi O O Te O O Bi O O Bi O O Te O O Bi O O Bi O O Te O O Bi O O Bi O O Te O O Bi O O Bi O O Te O O Bi O O Bi O O Te O O Bi O O Bi O O Te O O Bi O O Bi O O Te O O Bi O O Bi O O Te O O Bi O O Bi O O Te O O Bi O O Bi O O Te O O Bi O O Bi O O Te O O Bi O O Bi O O Te O O Bi O", "substrate_atoms": 105, "positions_from_the_learned_potential_A": [[-5.94, -1.15, 6.67], [-3.96, -2.29, 7.27], [-5.94, -3.43, 9.26], [-5.94, -1.15, 11.24], [-3.96, -2.28, 11.92], [-5.94, -1.14, 13.67], [-3.96, -2.28, 14.29], [-5.94, -3.43, 16.2], [-5.94, -1.14, 18.11], [-3.96, -2.28, 18.72], [-5.94, -1.14, 20.48], [-3.96, -2.3, 21.17], [-5.99, -3.49, 23.14], [-5.9, -1.25, 25.06], [-3.96, -2.26, 25.46], [-7.92, 2.28, 6.67], [-5.94, 1.14, 7.27], [-7.92, 0.0, 9.26], [-7.92, 2.28, 11.24], [-5.94, 1.14, 11.92], [-7.92, 2.28, 13.67], [-5.94, 1.14, 14.29], [-7.92, 0.0, 16.2], [-7.92, 2.28, 18.11], [-5.94, 1.14, 18.72], [-7.92, 2.28, 20.48], [-5.96, 1.15, 21.19], [-7.93, 0.04, 23.2], [-7.85, 2.46, 25.11], [-5.93, 1.03, 25.65], [-3.96, 2.28, 6.67], [-1.98, 1.14, 7.27], [-3.96, 0.0, 9.26], [-3.96, 2.28, 11.24], [-1.98, 1.14, 11.92], [-3.96, 2.28, 13.67], [-1.98, 1.14, 14.29], [-3.96, 0.0, 16.2], [-3.96, 2.28, 18.11], [-1.98, 1.14, 18.72], [-3.96, 2.28, 20.48], [-1.97, 1.15, 21.16], [-3.98, 0.01, 23.02], [-3.84, 2.1, 25.07], [-1.94, 0.9, 25.45], [-5.94, 5.71, 6.67], [-3.96, 4.57, 7.27], [-5.94, 3.43, 9.26], [-5.94, 5.71, 11.24], [-3.96, 4.57, 11.92], [-5.94, 5.71, 13.67], [-3.96, 4.57, 14.29], [-5.94, 3.43, 16.2], [-5.94, 5.71, 18.11], [-3.96, 4.57, 18.72], [-5.94, 5.71, 20.48], [-3.95, 4.57, 21.18], [-5.88, 3.5, 23.2], [-5.78, 5.82, 25.37], [-3.86, 6.02, 26.54], [-7.92, -4.57, 6.67], [-7.92, 4.57, 7.27], [-0.0, 0.0, 9.26], [-7.92, -4.57, 11.24], [-7.92, 4.57, 11.92], [-7.92, -4.57, 13.67], [-7.92, 4.57, 14.29], [0.0, 0.0, 16.2], [-7.92, -4.57, 18.11], [-7.92, 4.57, 18.72], [-7.92, -4.57, 20.48], [-7.91, 4.58, 21.18], [-9.82, 3.46, 23.07], [-8.12, -4.41, 25.13], [-6.35, -5.47, 26.27], [-1.98, 5.71, 6.67], [-7.92, -2.29, 7.27], [-1.98, 3.43, 9.26], [-1.99, 5.71, 11.24], [-7.92, -2.28, 11.92], [-1.98, 5.71, 13.67], [-7.92, -2.28, 14.29], [-1.98, 3.43, 16.2], [-1.98, 5.71, 18.11], [-7.92, -2.28, 18.72], [-1.98, 5.71, 20.48], [-7.93, -2.27, 21.22], [-2.03, 3.44, 23.1], [-1.58, 6.01, 26.37], [-7.58, -2.37, 26.08], [-1.98, -1.15, 6.67], [-1.98, 7.99, 7.27], [-3.96, 6.86, 9.26], [-1.99, -1.15, 11.24], [-1.98, 8.0, 11.92], [-1.98, -1.14, 13.67], [-1.98, 8.0, 14.29], [-3.96, 6.85, 16.2], [-1.98, -1.14, 18.11], [-1.98, 8.0, 18.72], [-1.98, -1.14, 20.48], [-1.98, 7.98, 21.2], [-3.97, 6.78, 23.03], [-2.01, -1.29, 24.8], [-1.93, 8.4, 25.78], [-2.89, 5.94, 47.09], [-3.5, -0.32, 46.36], [-3.84, 8.38, 46.3], [-9.16, 3.41, 45.81], [-3.93, 6.55, 45.73], [-1.81, 0.85, 45.92], [-4.41, 4.84, 45.07], [-2.54, 2.86, 45.14], [-2.84, 7.06, 44.25], [-5.67, 7.07, 44.81], [-0.78, -0.16, 44.24], [-3.39, -0.56, 44.15], [-6.9, -5.82, 43.38], [-4.21, -2.08, 43.29], [-1.52, 1.82, 43.4], [-2.11, 4.98, 42.58], [-4.59, 4.68, 42.58], [-1.8, 7.7, 41.89], [-4.6, 7.74, 42.29], [-2.91, 1.51, 41.61], [-1.15, -0.29, 41.46], [-3.62, 3.57, 40.83], [-3.39, 8.24, 40.81], [-6.15, 4.31, 40.79], [-3.64, 6.48, 40.16], [-1.9, 4.7, 40.0], [-2.12, 8.75, 39.42], [-2.93, -1.54, 39.69], [-8.15, -5.37, 39.1], [-2.68, 1.13, 38.95], [-3.34, 4.39, 38.3], [-3.61, -0.37, 38.29], [-5.85, 5.14, 38.28], [-1.57, 6.7, 37.65], [-4.02, 6.34, 37.48], [-9.21, 2.53, 36.9], [-2.11, -0.9, 37.17], [-7.28, 4.82, 36.58], [-0.58, 1.35, 36.43], [-3.05, 5.21, 35.79], [-0.84, -0.4, 35.78], [-5.58, 5.95, 35.75], [-3.07, 8.12, 35.12], [-1.34, 6.34, 34.97], [-9.47, 3.54, 34.39], [-2.36, 0.1, 34.66], [-4.61, 4.83, 34.06], [-7.06, 4.48, 33.91], [-2.77, 6.03, 33.27], [-3.04, 1.27, 33.25], [-5.29, 6.78, 33.24], [-8.92, 1.48, 32.61], [-3.43, 7.98, 32.44], [-8.59, 4.17, 31.79], [-1.52, 0.76, 32.03], [-4.72, -3.76, 31.59], [-5.01, 4.73, 31.53], [-2.52, 6.76, 30.81], [-8.11, -5.62, 30.67], [-3.07, -2.64, 30.69], [-2.44, 9.72, 30.03], [-8.71, 0.93, 29.97], [-4.02, 3.62, 29.35], [-1.68, 1.67, 29.29], [-4.19, 6.52, 28.76], [-6.6, 6.07, 28.05], [-2.23, 7.55, 28.34], [-7.41, 4.38, 27.96], [-2.61, -1.74, 28.12], [-8.25, 2.66, 27.77], [-2.65, 9.58, 27.75], [-2.28, 3.48, 26.44], [-5.86, -2.63, 47.09], [-8.45, 1.4, 46.36], [-6.81, -0.19, 46.3], [-4.22, 1.69, 45.81], [-6.9, -2.01, 45.73], [-6.75, 2.56, 45.92], [-7.38, -3.72, 45.07], [-7.49, 4.58, 45.14], [-5.81, -1.5, 44.25], [-8.63, -1.5, 44.81], [-5.73, 1.56, 44.24], [-8.34, 1.16, 44.15], [-3.93, 2.75, 43.38], [-9.16, -0.37, 43.29], [-6.47, 3.53, 43.4], [-5.08, -3.59, 42.58], [-7.56, -3.89, 42.58], [-4.77, -0.87, 41.89], [-7.57, -0.83, 42.29], [-7.85, 3.23, 41.61], [-6.09, 1.42, 41.46], [-6.58, -4.99, 40.83], [-6.36, -0.33, 40.81], [-1.2, 2.6, 40.79], [-6.61, -2.09, 40.16], [-4.87, -3.87, 40.0], [-5.09, 0.18, 39.42], [-7.88, 0.17, 39.69], [-5.18, 3.19, 39.1], [-7.63, 2.84, 38.95], [-6.31, -4.18, 38.3], [-8.55, 1.34, 38.29], [-0.91, 3.42, 38.28], [-4.54, -1.87, 37.65], [-6.98, -2.23, 37.48], [-4.27, 0.82, 36.9], [-7.05, 0.81, 37.17], [-2.34, 3.11, 36.58], [-5.52, 3.06, 36.43], [-6.02, -3.36, 35.79], [-5.79, 1.31, 35.78], [-8.55, -2.62, 35.75], [-6.04, -0.45, 35.12], [-4.3, -2.23, 34.97], [-4.52, 1.82, 34.39], [-7.31, 1.81, 34.66], [-7.58, -3.74, 34.06], [-2.11, 2.77, 33.91], [-5.74, -2.54, 33.27], [-7.99, 2.98, 33.25], [-8.25, -1.79, 33.24], [-3.97, -0.23, 32.61], [-6.36, -0.6, 32.43], [-3.66, 2.49, 31.81], [-6.47, 2.42, 32.18], [-1.78, 4.78, 31.57], [-7.9, -3.85, 31.2], [-5.47, -1.72, 30.67], [-5.25, 3.0, 30.82], [-7.95, -1.06, 30.66], [-5.36, 1.22, 30.17], [-3.7, -0.68, 29.77], [-6.97, -5.25, 29.03], [-6.68, 3.63, 29.64], [-6.91, -2.08, 28.87], [-1.64, 4.51, 28.72], [-5.21, -0.82, 28.13], [-2.61, 2.97, 28.25], [-7.77, -0.23, 28.08], [-3.68, 1.58, 27.55], [-5.99, 1.2, 27.88], [-6.04, 3.71, 26.75]], "relaxed_positions_A": [[-5.94, -1.15, 6.67], [-3.96, -2.29, 7.27], [-5.94, -3.43, 9.26], [-5.94, -1.15, 11.24], [-3.96, -2.28, 11.92], [-5.94, -1.14, 13.67], [-3.96, -2.28, 14.29], [-5.94, -3.43, 16.2], [-5.94, -1.14, 18.11], [-3.96, -2.28, 18.72], [-5.94, -1.14, 20.48], [-3.96, -2.31, 21.08], [-6.01, -3.48, 23.05], [-5.88, -1.24, 24.88], [-3.95, -2.26, 25.26], [-7.92, 2.28, 6.67], [-5.94, 1.14, 7.27], [-7.92, 0.0, 9.26], [-7.92, 2.28, 11.24], [-5.94, 1.14, 11.92], [-7.92, 2.28, 13.67], [-5.94, 1.14, 14.29], [-7.92, 0.0, 16.2], [-7.92, 2.28, 18.11], [-5.94, 1.14, 18.72], [-7.92, 2.28, 20.48], [-5.95, 1.14, 21.1], [-7.95, 0.03, 23.15], [-7.83, 2.45, 24.88], [-5.91, 1.04, 25.44], [-3.96, 2.28, 6.67], [-1.98, 1.14, 7.27], [-3.96, 0.0, 9.26], [-3.96, 2.28, 11.24], [-1.98, 1.14, 11.92], [-3.96, 2.28, 13.67], [-1.98, 1.14, 14.29], [-3.96, 0.0, 16.2], [-3.96, 2.28, 18.11], [-1.98, 1.14, 18.72], [-3.96, 2.28, 20.48], [-1.97, 1.15, 21.08], [-3.98, 0.02, 22.92], [-3.8, 2.08, 24.88], [-1.87, 0.86, 25.34], [-5.94, 5.71, 6.67], [-3.96, 4.57, 7.27], [-5.94, 3.43, 9.26], [-5.94, 5.71, 11.24], [-3.96, 4.57, 11.92], [-5.94, 5.71, 13.67], [-3.96, 4.57, 14.29], [-5.94, 3.43, 16.2], [-5.94, 5.71, 18.11], [-3.96, 4.57, 18.72], [-5.94, 5.71, 20.48], [-3.95, 4.57, 21.09], [-5.86, 3.5, 23.1], [-5.78, 5.81, 25.09], [-3.86, 5.96, 26.31], [-7.92, -4.57, 6.67], [-7.92, 4.57, 7.27], [-0.0, 0.0, 9.26], [-7.92, -4.57, 11.24], [-7.92, 4.57, 11.92], [-7.92, -4.57, 13.67], [-7.92, 4.57, 14.29], [0.0, 0.0, 16.2], [-7.92, -4.57, 18.11], [-7.92, 4.57, 18.72], [-7.92, -4.57, 20.48], [-7.91, 4.58, 21.09], [-9.8, 3.48, 22.97], [-8.12, -4.39, 24.93], [-6.31, -5.46, 25.99], [-1.98, 5.71, 6.67], [-7.92, -2.29, 7.27], [-1.98, 3.43, 9.26], [-1.99, 5.71, 11.24], [-7.92, -2.28, 11.92], [-1.98, 5.71, 13.67], [-7.92, -2.28, 14.29], [-1.98, 3.43, 16.2], [-1.98, 5.71, 18.11], [-7.92, -2.28, 18.72], [-1.98, 5.71, 20.48], [-7.93, -2.28, 21.12], [-2.03, 3.43, 23.0], [-1.57, 6.04, 26.14], [-7.55, -2.35, 25.98], [-1.98, -1.15, 6.67], [-1.98, 7.99, 7.27], [-3.96, 6.86, 9.26], [-1.99, -1.15, 11.24], [-1.98, 8.0, 11.92], [-1.98, -1.14, 13.67], [-1.98, 8.0, 14.29], [-3.96, 6.85, 16.2], [-1.98, -1.14, 18.11], [-1.98, 8.0, 18.72], [-1.98, -1.14, 20.48], [-1.97, 7.98, 21.11], [-3.97, 6.76, 22.92], [-2.02, -1.3, 24.55], [-1.97, 8.4, 25.56], [-2.88, 5.98, 46.78], [-3.5, -0.27, 46.05], [-3.84, 8.42, 45.99], [-9.16, 3.45, 45.5], [-3.92, 6.6, 45.42], [-1.8, 0.89, 45.61], [-4.4, 4.89, 44.76], [-2.54, 2.91, 44.84], [-2.83, 7.11, 43.94], [-5.66, 7.12, 44.5], [-0.78, -0.11, 43.93], [-3.39, -0.51, 43.84], [-6.9, -5.77, 43.07], [-4.2, -2.04, 42.99], [-1.52, 1.86, 43.09], [-2.11, 5.03, 42.27], [-4.59, 4.72, 42.27], [-1.8, 7.75, 41.58], [-4.6, 7.78, 41.98], [-2.9, 1.56, 41.3], [-1.14, -0.25, 41.15], [-3.61, 3.62, 40.52], [-3.38, 8.28, 40.5], [-6.14, 4.35, 40.48], [-3.64, 6.53, 39.85], [-1.9, 4.75, 39.69], [-2.12, 8.8, 39.11], [-2.92, -1.5, 39.38], [-8.14, -5.33, 38.79], [-2.68, 1.17, 38.64], [-3.33, 4.43, 37.99], [-3.6, -0.33, 37.98], [-5.85, 5.18, 37.97], [-1.56, 6.74, 37.34], [-4.01, 6.38, 37.17], [-9.21, 2.58, 36.59], [-2.1, -0.86, 36.86], [-7.28, 4.87, 36.27], [-0.57, 1.39, 36.12], [-3.04, 5.26, 35.49], [-0.84, -0.36, 35.47], [-5.57, 5.99, 35.44], [-3.07, 8.17, 34.81], [-1.33, 6.39, 34.66], [-9.46, 3.58, 34.08], [-2.36, 0.14, 34.35], [-4.61, 4.88, 33.75], [-7.06, 4.52, 33.6], [-2.76, 6.07, 32.96], [-3.03, 1.31, 32.94], [-5.28, 6.82, 32.93], [-8.91, 1.53, 32.3], [-3.44, 8.02, 32.1], [-8.6, 4.2, 31.5], [-1.52, 0.8, 31.75], [-4.72, -3.69, 31.26], [-5.0, 4.77, 31.22], [-2.49, 6.83, 30.53], [-8.12, -5.61, 30.38], [-3.06, -2.56, 30.41], [-2.49, 9.75, 29.8], [-8.69, 0.95, 29.64], [-4.01, 3.65, 29.09], [-1.7, 1.72, 29.03], [-4.19, 6.54, 28.41], [-6.62, 6.1, 27.79], [-2.21, 7.54, 28.03], [-7.4, 4.4, 27.68], [-2.6, -1.71, 27.79], [-8.21, 2.66, 27.45], [-2.64, 9.59, 27.41], [-2.25, 3.48, 26.19], [-5.85, -2.59, 46.78], [-8.44, 1.44, 46.05], [-6.8, -0.15, 45.99], [-4.21, 1.74, 45.5], [-6.89, -1.97, 45.42], [-6.75, 2.6, 45.61], [-7.37, -3.68, 44.76], [-7.48, 4.62, 44.84], [-5.8, -1.46, 43.94], [-8.63, -1.45, 44.5], [-5.72, 1.6, 43.93], [-8.34, 1.2, 43.84], [-3.93, 2.8, 43.07], [-9.15, -0.32, 42.99], [-6.46, 3.58, 43.09], [-5.08, -3.54, 42.27], [-7.56, -3.84, 42.27], [-4.76, -0.82, 41.58], [-7.56, -0.79, 41.98], [-7.85, 3.27, 41.3], [-6.09, 1.47, 41.15], [-6.58, -4.95, 40.52], [-6.35, -0.29, 40.5], [-1.19, 2.64, 40.48], [-6.6, -2.04, 39.85], [-4.87, -3.82, 39.69], [-5.08, 0.23, 39.11], [-7.87, 0.22, 39.38], [-5.17, 3.24, 38.79], [-7.62, 2.89, 38.64], [-6.3, -4.14, 37.99], [-8.55, 1.39, 37.98], [-0.9, 3.47, 37.97], [-4.53, -1.83, 37.34], [-6.98, -2.19, 37.17], [-4.26, 0.86, 36.59], [-7.05, 0.86, 36.86], [-2.33, 3.16, 36.27], [-5.52, 3.11, 36.12], [-6.01, -3.31, 35.49], [-5.78, 1.35, 35.47], [-8.54, -2.58, 35.44], [-6.04, -0.4, 34.81], [-4.3, -2.18, 34.66], [-4.52, 1.87, 34.08], [-7.3, 1.86, 34.35], [-7.57, -3.69, 33.75], [-2.11, 2.81, 33.6], [-5.73, -2.5, 32.96], [-7.98, 3.03, 32.94], [-8.25, -1.75, 32.93], [-3.96, -0.19, 32.3], [-6.36, -0.56, 32.05], [-3.66, 2.54, 31.55], [-6.47, 2.46, 31.89], [-1.78, 4.83, 31.26], [-7.9, -3.85, 30.9], [-5.47, -1.68, 30.36], [-5.24, 3.05, 30.54], [-7.95, -1.02, 30.35], [-5.39, 1.27, 29.95], [-3.71, -0.65, 29.43], [-6.97, -5.26, 28.77], [-6.68, 3.64, 29.37], [-6.94, -2.08, 28.45], [-1.67, 4.57, 28.46], [-5.23, -0.82, 27.79], [-2.6, 3.02, 28.0], [-7.77, -0.2, 27.74], [-3.69, 1.65, 27.31], [-6.0, 1.25, 27.61], [-6.02, 3.73, 26.5]], "largest_force_eV_per_A": 0.125}, "notes_on_the_results": {"warnings": ["The slab of Nd₂O₂S carries a field, by which its levels are put 0.13 eV higher at the interface than in its middle. The values are less sure for that.", "Bi₂TeO₆'s bare levels, and so the dipole, are those of its partly filled plane, and may be far from a real surface's. So may the line-up, where the crystals hardly bond.", "The joined cell has rearranged, moving an atom of O in Nd₂O₂S by 1.6 Å and an atom of O in Bi₂TeO₆ by 1.8 Å, and another search could end elsewhere.", "Alone, the slab of Bi₂TeO₆ has rearranged, moving an atom of O by 1.3 Å, much as in the joined cell. Its bare levels are that slab's, and the work is measured against it.", "In the joined cell, through much of the slab of Bi₂TeO₆, some distances between neighbours have changed by about 0.5 Å beyond any strain, so it may no longer have the structure that is named."]}, "run_times": ["structure search with the learned potential PET-MAD and D3 (249 atoms): 1,270 s on 16 vCPUs (AMD EPYC).", "r²SCAN+rVV10 potentials and edges of a bulk crystal in our DFT code, 2 runs (5 to 18 atoms): 6 to 8 s each on 16 vCPUs (AMD EPYC).", "HSE06 band edges of a bulk crystal in our DFT code (5 atoms): 36 s on 16 vCPUs (AMD EPYC).", "HSE06 band edges of a bulk crystal in our DFT code (18 atoms): 26 s on 16 vCPUs (Intel Xeon).", "r²SCAN+rVV10 relaxation of a slab in our DFT code, 7 runs (105 to 249 atoms): 116 to 2,703 s each on 16 vCPUs (AMD EPYC).", "r²SCAN+rVV10 single point of a slab in our DFT code, 3 runs (249 atoms): 440 to 656 s each on 60 vCPUs (AMD EPYC).", "r²SCAN+rVV10 single point of a slab in our DFT code, 4 runs (105 to 144 atoms): 280 to 364 s each on 16 vCPUs (Intel Xeon)."]}